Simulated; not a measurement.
{"formula": "BaAuCmSe3", "space_group": "Cmcm", "property": "magnetic ordering temperature, exchange couplings and magnons", "method": {"name": "r²SCAN+rVV10 fit to collinear orders' energies, with a classical Monte Carlo", "program": "The DFT code and UppASD 6.0.2", "known_error": "Our tests had too few crystals with such spins to give its error."}, "notes": ["These values belong to the calculated collinear order, which may well not be the real one, and another order would have others.", "The couplings are from the energies of collinear orders, with the relaxed crystal held. 12 runs were made, in cells of up to 24 atoms. The k-meshes have 16 to 48 points.", "The Curie–Weiss temperature is much rougher than an ordering temperature, and can have the wrong sign where couplings compete.", "With the same couplings, quantum spins S would have mean-field and Curie–Weiss temperatures (S + 1)/S times as large as these classical ones.", "The remaining notes are on the crystal's structure and ground state.", "Nearly all the compounds of Cm from which the hull is built are copies of like elements' compounds, so a missing competing phase is likelier than usual.", "The gap in r²SCAN+rVV10 is typically 20 to 30% too narrow, by our tests.", "r²SCAN+rVV10 can choose the wrong magnetic order, or give one to a crystal that really has none."], "caution": "Some of these results are doubtful; see the notes after them.", "structure": {"cell": {"a": 4.255, "b": 14.132, "c": 10.777}, "sites": [["Ba", "4c", 0, 0.2486, 0.25], ["Au", "4c", 0, 0.5353, 0.25], ["Cm", "4a", 0, 0, 0], ["Se", "4c", 0, 0.9203, 0.25], ["Se", "8f", 0, 0.3597, 0.5525]], "relaxed_in": "r²SCAN+rVV10", "starting_structure": "a guess, made by putting other elements into another crystal's structure, with its cell estimated from like compounds, by learned potentials and a fit to DFT's volumes"}, "values": {"neel_temperature_K": null}, "ground_state": {"method": "r²SCAN+rVV10", "program": "dft", "energy_above_hull_meV_per_atom": 0, "magnetic_order": "antiferromagnetic"}, "notes_on_the_results": {"notes": ["Because of the f moments of Cm, none of the figures below is given as a value.", "They are fitted to E = −Σ J e·e over pairs of unit vectors, so a positive J favours parallel spins. There are 4 couplings, out to 7.4 Å, which take in those of longer bonds. The model lacks a coupling between spins two steps apart along a row of neighbours, at 8.5 Å, which no order in a merely doubled cell can show. The fit misses the energies by 0.06 meV per spin, where those energies span 3.3 meV per spin. So large a misfit could hide weak couplings that matter, so the results are rough. The spins are Cm 7.0 μB, by the orders' net moments. Spin–orbit coupling is left out, and the functional describes the f moments of Cm badly, so what follows may be far from the truth.", "The chief couplings in meV, each with the first atom's number of such neighbours and how their spins lie: Cm–Cm −0.77 (2 at 4.26 Å, opposed), −0.81 (2 at 5.39 Å, opposed), −0.29 (4 at 6.87 Å, parallel), −0.04 (4 at 7.38 Å, half opposed).", "All of one atom's couplings add up to: Cm +2.00 meV. In such a sum each counts as positive where it favours this order. In the model, parallel spins lie 3.2 meV per spin above this order, with the structure held.", "Cooled in UppASD, the model ends in a spiral or canted state, under 0.01 meV per spin below this order. That gain is 0.3% of the cooled state's energy. In that state the Cm–Cm pairs at 7.38 Å that are parallel in this order have a mean cosine of 0.00, and the Cm–Cm pairs at 7.38 Å that are opposed in this order have a mean cosine of −0.17. The gain is under twice what the fit misses its own energies by, so it doesn't show which state is really lower.", "In a classical Monte Carlo (UppASD) the cooled state orders at 2.2 K, against 7.8 K in mean field. That state isn't the collinear order that was calculated, but is nearly level with it and has no net moment either. Couplings that oppose this order cancel 38% of those that favour it. The Monte Carlo's figure is sensitive to errors in that share. The Curie–Weiss temperature is −17 K for these classical spins."]}, "run_times": {"this_property": ["r²SCAN+rVV10 single point, 11 runs (spin-polarised): from 44 s (24 atoms, 20 k-points) to 2.1 min (24 atoms, 16 k-points) on 16 vCPUs (Intel Xeon), summing to 13 min.", "r²SCAN+rVV10 single point (12 atoms, 48 k-points, spin-polarised): 2.1 min on 4 vCPUs (Intel Xeon).", "UppASD, classical Heisenberg Monte Carlo temperature scan with the model's ground state and spin waves (4 spins and 24 couplings per cell, supercells of some thousands of spins): 35 s on 16 vCPUs (Intel Xeon).", "Together these used 3.8 vCPU-hours."]}}